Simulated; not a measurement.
{"formula": "IrPt3Sb8", "space_group": "R-3", "property": "plasma frequency and Fermi velocity", "method": {"name": "r²SCAN", "program": "The DFT code and BoltzTraP2 26.3.1", "known_error": "In our tests on 28 metals, its plasma frequencies missed the measured ones by 13% in the median and were mostly too high, most of all in the magnets Fe and FeSn, at 1.7 and 2.6 times the measured."}, "notes": ["BoltzTraP2 interpolated the bands from 926 irreducible k-points. The sums over the Fermi surface are at 300 K, without spin–orbit coupling. The plasma frequency is Drude's, unscreened. All electrons are taken to have one mean free path λ, which isn't calculated. Correlations that make electrons heavier are left out."], "values": {"plasma_frequency_eV": 3.17, "rms_fermi_velocity_1e5_m_per_s": 5.68, "resistivity_times_mean_free_path_1e-16_ohm_m2": 29.8, "lowest_plasma_frequency_eV": 3.16, "highest_plasma_frequency_eV": 3.17, "resistivity_times_mean_free_path_along_best_axis_1e-16_ohm_m2": 29.6, "resistivity_times_mean_free_path_along_worst_axis_1e-16_ohm_m2": 29.9}, "structure": {"cell": {"a": 9.166, "c": 11.264}, "sites": [["Ir", "3a", 0, 0, 0], ["Pt", "9e", 0.5, 0, 0], ["Sb", "6c", 0, 0, 0.3753], ["Sb", "18f", 0.0006, 0.2463, 0.8763]], "relaxed_in": "r²SCAN", "starting_structure": "a guess, made by putting other elements into another crystal's structure, and relaxing or resizing it with learned potentials"}, "ground_state": {"method": "r²SCAN", "program": "dft", "energy_above_hull_meV_per_atom": 20, "magnetic_order": "none"}, "notes_on_the_results": {"notes": ["The plasma frequency is 3.17 eV in the ab plane and 3.16 along c, with a root mean square of 3.17. On their own k-mesh, these sums have 0.27 states per eV and atom at the Fermi level.", "The resistivity times λ is 29.9 × 10⁻¹⁶ Ω m² in the ab plane and 29.6 along c, with a harmonic mean of 29.8."]}, "run_times": {"this_property": ["r²SCAN single point with band energies, 7 runs (12 atoms, 196 k-points): from 7 s (bands at 46 k-points) to 40 s (bands at 926 k-points) on 16 vCPUs (AMD EPYC), summing to 3.1 min.", "BoltzTraP2, band interpolation and Boltzmann transport, 4 runs (12 atoms, 5 bands): from 4 s (46 irreducible k-points) to 9 s (926 irreducible k-points) on 4 vCPUs (AMD EPYC), summing to 22 s.", "Together these used 52 vCPU-minutes."]}}